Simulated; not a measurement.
{"formula": "GdAt2Cl", "space_group": "C2/m", "property": "effective masses", "method": {"name": "r²SCAN+rVV10 without spin–orbit coupling or phonons, as the bare bands' conductivity masses, averaged over each edge's carriers at 300 K", "program": "The DFT code and BoltzTraP2 26.3.1", "known_error": "We have no test on magnets or on bands as narrow as its electrons', whose masses depend strongly on the functional, and whose real carriers often hop as small polarons."}, "notes": ["The layers lie in the ab plane.", "A carrier's mass is the harmonic mean over directions.", "The distance to the next band is the least at one k-point, among the states within 0.1 eV of the edge.", "Spin–orbit coupling on its heavy atoms can change the masses markedly.", "The moments are held in their order, which a real crystal may have lost at 300 K. Another order, even of nearly the same energy, can halve or double a heavy mass.", "Values are capped at 50 mₑ. A heavier mass is only rough, and the interpolation's noise can make it far too light.", "Coordinates of k are in the reciprocal axes of the conventional cell.", "The remaining notes are on the crystal's structure and ground state.", "Nearly all the compounds of At from which the hull is built are copies of like elements' compounds, so a missing competing phase is likelier than usual.", "Spin–orbit coupling, left out unless a result names it, is strong in At. In our r²SCAN tests it raised four astatides' formation energies by 0.2 eV per At atom, lowered KAtF₄'s by as much, and narrowed the astatides' gaps by up to 0.9 eV.", "The gap in r²SCAN+rVV10 is typically 20 to 30% too narrow, by our tests.", "With spin–orbit coupling a gap in r²SCAN+rVV10 is usually too narrow, so it needn't be nearer the real one than the gap without.", "r²SCAN+rVV10 can choose the wrong magnetic order, or give one to a crystal that really has none."], "caution": "Some of these results are doubtful; see the notes after them.", "structure": {"cell": {"a": 7.669, "b": 12.645, "c": 7.481, "beta": 108.51}, "sites": [["Gd", "4g", 0, 0.1597, 0], ["At", "8j", 0.2509, 0.1664, 0.7406], ["Cl", "4i", 0.1895, 0, 0.209]], "relaxed_in": "r²SCAN+rVV10", "starting_structure": "a guess, made by putting other elements into another crystal's structure, with its cell estimated from like compounds, by learned potentials and a fit to DFT's volumes"}, "values": {"electron_mass_mₑ": "over 50", "electron_masses_by_direction_mₑ": {"along b": "over 50", "at 2° from a": "over 50", "at 2° from the normal to the ab plane": "over 50"}, "electron_mass_within_layers_mₑ": "over 50", "electron_density_of_states_mass_mₑ": 40, "effective_density_of_conduction_states_at_300_K_per_cm3": 6.4e+21, "conduction_bottom_at": "zone-boundary point k = (0, 1, 0.5)", "distance_to_the_next_conduction_band_of_its_spin_eV": 0.02, "hole_mass_mₑ": 0.98, "hole_masses_by_direction_mₑ": {"at 2° from [101]": 0.5, "along b": 1.8, "at 3° from [10−1]": 2.0}, "hole_mass_within_layers_mₑ": 1.2, "hole_density_of_states_mass_mₑ": 1.1, "effective_density_of_valence_states_at_300_K_per_cm3": 2.9e+19, "valence_top_at": "zone-boundary point k = (0, 1, 0)", "distance_to_the_next_valence_band_of_its_spin_eV": 0.42}, "ground_state": {"method": "r²SCAN+rVV10", "program": "dft", "energy_above_hull_meV_per_atom": 45, "magnetic_order": "antiferromagnetic"}, "notes_on_the_results": {"notes": ["The conduction band comes within 0.02 eV of its bottom at the zone-boundary point k = (0, 1, 0) too.", "Electrons, whose edge lies at the zone-boundary point k = (0, 1, 0.5): 310 mₑ along b, 350 at 2° from a and 970 at 2° from the normal to the ab plane, with a harmonic mean of 420. Within the layers the mass runs from 310 mₑ along b to 350 along a, with a harmonic mean of 330. Their band comes within 0.02 eV of that edge at the zone-boundary point k = (0, 1, 0), where the gap counts as direct. Their density-of-states mass, with all bands and valleys, is 40.4 mₑ. At the edge's own wavevector, the next band of its spin lies 0.05 eV higher. Among the states within 0.1 eV of the edge, that vertical distance falls to about 0.02 eV.", "HSE06 puts the conduction bottom at zone-boundary point k = (0.5, 0.5, −0.5), so the electrons' masses may differ from these.", "The conduction bottom is probably gadolinium's empty 4f level, as it chiefly was in 161 of the 162 similar crystals with such heavy electrons whose edges we analysed. The electrons' masses then depend strongly on where that level falls, and in one repeat a second code's was nearly three times as heavy."]}, "run_times": {"this_property": ["r²SCAN+rVV10 single point with band energies, 5 runs (8 atoms, 5×5×5 k-mesh, spin-polarised): from 82 s (bands at 252 k-points) to 4.0 min (bands at 295 k-points) on 16 vCPUs, summing to 13 min.", "BoltzTraP2, band interpolation and Boltzmann transport (8 atoms, 18 bands, 562 irreducible k-points): 10 s on 4 vCPUs (AMD EPYC).", "Together these used 3.4 vCPU-hours."]}}